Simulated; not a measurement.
{"material": "P4₂/mnm GeO₂(100) on P4mm BaTiO₃(100)", "family": "junctions of semiconductors and insulators", "design": {"substrate": "BaTiO3", "film": "GeO2", "fit": 1}, "method": "One abrupt interface between two stoichiometric slabs in vacuum, at 0 K, with the film strained to the substrate. Indices are on the axes of each space group's standard setting. Each crystal was relaxed beforehand in r²SCAN+rVV10 in VASP. The learned potential PET-MAD ranked its faces and endings, and with D3 chose the arrangement, and but for magnetic metals and some other magnets set the film's thinning and inner displacements and each slab's far face, which DFT holds as they are. r²SCAN+rVV10 in our DFT code (PAW, 480 eV, dipole correction) relaxed up to 6 Å on each side of the interface, and the same atoms of each slab alone, for up to three pairs of endings. The values are those of the pair with the highest work of separation less the cost of its two cuts, which is the potential's less what the bare slabs gain in DFT. Band edges are those of the unstrained bulk crystals in HSE06, plus any spin–orbit shift from r²SCAN in VASP, lined up by the atoms' potentials in each slab's middle, and followed to the interface along any field there.", "check_against_measurements": {"summary": "The valence offsets were compared with published measurements on 103 pairs, whatever face was measured, and the conduction offsets on 40, many of them derived from measured gaps. They were 0.91 and 0.93 eV off (root mean square). Half of the valence offsets were within 0.38 eV, but 19 missed by over 1 eV, and the worst by 3.9 eV. Sorted afterwards, those with a face that is said to be made neutral by a partly filled plane, or with a warning of a field, did no better than predicting no change, and those with a gap of over 6 eV were about 1.2 eV off. The work and the dipole are unchecked. About a fifth of the library was added after this comparison: most of its magnets, ordered alloys and semimetals, every crystal of over 24 atoms, and those with Pr, Nd or a noble gas.", "properties": {"valence offset": {"bar": "missed, with a mean error in a change of 0.92 eV, against a bar of 0.35 and 1.76 for predicting no change", "least_change_taken_as_resolved": "0.95 eV"}, "conduction offset": {"bar": "missed, with a mean error in a change of 0.70 eV, against a bar of 0.35 and 1.42 for predicting no change", "least_change_taken_as_resolved": "0.95 eV"}}}, "warnings": ["Nothing tests how far the two crystals would react in time, or whether this interface could be grown. Other faces, endings or oxygen contents can give very different values."], "caution": "Some of these results are doubtful; see the notes after them.", "substrate": {"formula": "BaTiO3", "space_group": "P4mm", "lattice_lengths_A": [3.976, 3.976, 4.038], "face": "(100)", "cells_in_the_ending": 1, "outer_planes_before_relaxing": "TiO₂, BaO at 2.0 Å", "on_the_relaxed_bare_face": "each element's outermost atom lies at a depth of 0.0 Å for O, 0.1 Å for Ti and 1.9 Å for Ba", "hse06_gap_eV": 3.28, "r2scan_rvv10_gap_without_spin_orbit_coupling_eV": 2.21, "spin_orbit_coupling_included": true, "bare_ionisation_energy_eV": 7.45, "bare_electron_affinity_eV": 4.17}, "film": {"formula": "GeO2", "space_group": "P4_2/mnm", "lattice_lengths_A": [4.4, 4.4, 2.875], "face": "(100)", "cells_in_the_ending": 1, "outer_planes_before_relaxing": "O, Ge at 0.9 Å, O at 1.7 Å, O at 2.2 Å", "on_the_relaxed_bare_face": "each element's outermost atom lies at a depth of 0.0 Å for O and 1.0 Å for Ge", "note": "The lattice lengths are the unstrained crystal's, and the bare levels the strained film's.", "hse06_gap_eV": 3.75, "r2scan_rvv10_gap_without_spin_orbit_coupling_eV": 2.51, "spin_orbit_coupling_included": true, "bare_ionisation_energy_eV": 9.54, "bare_electron_affinity_eV": 5.79}, "fit": "4 cells of GeO₂(100) on 3 of BaTiO₃(100), with [001] along [011], in 48.2 Å² and 171 atoms; the film is strained by −1.2% and −3.6% in the plane and +2.6% along its normal", "values": {"valence_offset_eV": -0.82, "conduction_offset_eV": -0.35, "work_of_separation_J_per_m2": 1.07, "shortest_distance_across_A": 1.81, "interface_dipole_eV": 1.27, "alignment": "staggered (type II), with the lower conduction edge in GeO₂ and the higher valence edge in BaTiO₃"}, "standard_errors": {}, "definitions": {"valence_offset_eV": "The film's valence edge less the substrate's.", "conduction_offset_eV": "The film's conduction edge less the substrate's.", "work_of_separation_J_per_m2": "The energy to part the interface into two relaxed slabs, with the film still strained.", "shortest_distance_across_A": "The shortest distance between an atom of the substrate and one of the film.", "interface_dipole_eV": "How far joining raises the film's levels against the substrate's, from where a common vacuum level puts them."}, "search": ["the learned potential PET-MAD, with D3's dispersion, relaxed 32 placings of 2 pairs of endings, and has a work of separation of 0.82 J/m² for this one", "BaTiO₃ ends, before relaxing and in one cell of its face, in TiO₂, BaO at 2.0 Å", "GeO₂ ends, before relaxing and in one cell of its face, in O, Ge at 0.9 Å, O at 1.7 Å, O at 2.2 Å"], "other_endings": ["in the same DFT with BaTiO₃ ending in BaO, TiO₂ at 2.0 Å, which ranks 0.58 J/m² behind: valence offset −3.93 eV, conduction offset −3.47 eV, dipole +1.78 eV and work of separation 0.49 J/m², with a bare ionisation energy of 3.83 eV for BaTiO₃ and O–Ba nearest across (its joined cell's furthest atom, of O, moved 0.29 Å; less sure, for a field in a slab and charge in r²SCAN's own bands)"], "bonding": "shortest distance across 1.81 Å (Ge–O, the film's atom first); contacts within 1.17 times their covalent radii and 0.7 Å of both atoms' shortest: Ge–O 2.1 per nm² at 1.81 Å, O–Ti 6.2 per nm² at 2.03–2.34 Å", "structure": {"cell_A": [[3.976, 4.038, 0.0], [-7.952, 4.038, 0.0], [0.0, 0.0, 51.2]], "symbols": "Ba O Ti O O Ba O Ti O O Ba O Ti O O Ba O Ti O O Ba O Ti O O Ba O Ti O O Ba O Ti O O Ba O Ti O O Ba O Ti O O Ba O Ti O O Ba O Ti O O Ba O Ti O O Ba O Ti O O Ba O Ti O O Ba O Ti O O O Ge O O Ge O O Ge O O Ge O O Ge O O Ge O O Ge O O Ge O O Ge O O Ge O O Ge O O Ge O O Ge O O Ge O O Ge O O Ge O O Ge O O Ge O O Ge O O Ge O O Ge O O Ge O O Ge O O Ge O O Ge O O Ge O O Ge O O Ge O O Ge O O Ge O O Ge O O Ge O", "substrate_atoms": 75, "positions_from_the_learned_potential_A": [[-3.97, 4.06, 6.84], [-2.0, 6.01, 6.79], [-1.97, 6.11, 8.68], [-5.97, 3.97, 8.69], [-3.98, 6.02, 8.7], [-3.97, 4.05, 10.74], [-1.99, 6.01, 10.73], [-1.99, 6.13, 12.7], [-5.96, 3.95, 12.7], [-3.98, 6.01, 12.7], [-3.98, 4.05, 14.69], [-1.99, 6.01, 14.69], [-1.99, 6.13, 16.68], [-5.96, 3.95, 16.68], [-3.98, 6.01, 16.68], [-3.98, 4.05, 18.66], [-1.99, 6.01, 18.66], [-2.07, 6.15, 20.69], [-5.96, 3.96, 20.64], [-3.95, 6.01, 20.64], [-4.04, 4.09, 22.7], [-2.01, 6.05, 22.6], [-2.06, 6.12, 24.57], [-5.91, 3.87, 24.67], [-3.87, 5.97, 24.67], [0.01, 0.02, 6.84], [-5.97, 6.01, 6.79], [2.0, 2.07, 8.68], [1.99, 3.97, 8.69], [-0.01, 1.98, 8.7], [0.0, 0.01, 10.74], [-5.97, 6.01, 10.73], [1.99, 2.09, 12.7], [1.99, 3.95, 12.7], [0.0, 1.97, 12.7], [0.0, 0.01, 14.69], [-5.96, 6.01, 14.69], [1.99, 2.09, 16.68], [1.99, 3.95, 16.68], [0.0, 1.97, 16.68], [0.0, 0.01, 18.66], [-5.96, 6.01, 18.66], [1.92, 2.1, 20.68], [2.01, 3.94, 20.64], [0.05, 1.96, 20.64], [-0.02, 0.02, 22.78], [-5.96, 6.03, 22.68], [1.87, 2.14, 24.64], [1.99, 3.94, 24.69], [0.05, 1.99, 24.71], [0.01, 4.06, 6.84], [-2.0, 1.97, 6.79], [-1.97, 2.07, 8.68], [-1.99, 3.97, 8.69], [-0.01, 6.02, 8.7], [0.0, 4.05, 10.74], [-1.99, 1.97, 10.73], [-1.99, 2.09, 12.7], [-1.99, 3.95, 12.7], [0.0, 6.01, 12.7], [0.0, 4.05, 14.69], [-1.99, 1.97, 14.69], [-1.99, 2.09, 16.68], [-1.99, 3.95, 16.68], [0.0, 6.01, 16.68], [0.0, 4.05, 18.66], [-1.99, 1.97, 18.66], [-2.06, 2.1, 20.67], [-1.97, 3.94, 20.65], [0.05, 6.01, 20.65], [-0.01, 4.05, 22.67], [-1.91, 1.93, 22.61], [-2.12, 2.16, 24.51], [-1.97, 3.93, 24.41], [0.08, 6.01, 24.42], [-3.59, 5.64, 44.41], [-2.99, 7.04, 43.44], [-4.74, 6.81, 42.69], [-2.21, 6.26, 41.98], [-2.54, 4.58, 41.19], [-3.9, 7.99, 40.37], [-3.4, 5.47, 39.76], [-3.03, 7.1, 38.93], [-4.63, 6.69, 38.08], [-2.14, 6.19, 37.53], [-2.53, 4.58, 36.68], [-3.91, 8.01, 35.83], [-3.42, 5.48, 35.27], [-3.03, 7.1, 34.42], [-4.63, 6.69, 33.57], [-2.14, 6.19, 33.01], [-2.53, 4.58, 32.16], [-3.9, 7.99, 31.33], [-3.41, 5.46, 30.72], [-3.04, 7.11, 29.94], [-4.71, 6.76, 29.14], [-2.25, 6.3, 28.47], [-2.54, 4.56, 27.66], [-3.99, 8.07, 26.78], [1.38, 4.64, 44.41], [-1.99, 2.0, 43.44], [0.23, 5.8, 42.69], [-1.22, 1.21, 41.98], [2.43, 3.57, 41.19], [-2.91, 2.94, 40.37], [1.57, 4.46, 39.76], [-2.03, 2.05, 38.93], [0.34, 5.68, 38.08], [-1.15, 1.14, 37.53], [2.44, 3.57, 36.68], [-2.92, 2.96, 35.83], [1.55, 4.47, 35.27], [-2.03, 2.05, 34.42], [0.34, 5.68, 33.57], [-1.15, 1.14, 33.01], [2.44, 3.57, 32.16], [-2.91, 2.94, 31.3], [1.57, 4.45, 30.67], [-2.04, 2.06, 29.88], [0.27, 5.73, 29.06], [-1.26, 1.27, 28.36], [2.51, 3.5, 27.67], [-3.04, 3.07, 26.75], [-5.58, 3.63, 44.41], [-4.98, 5.02, 43.44], [-6.73, 4.79, 42.69], [-4.2, 4.24, 41.98], [-4.52, 2.56, 41.19], [-5.89, 5.97, 40.37], [-5.39, 3.45, 39.76], [-5.02, 5.08, 38.93], [-6.62, 4.67, 38.08], [-4.13, 4.17, 37.53], [-4.52, 2.56, 36.68], [-5.9, 5.99, 35.83], [-5.4, 3.46, 35.27], [-5.02, 5.08, 34.42], [-6.62, 4.67, 33.57], [-4.13, 4.17, 33.01], [-4.52, 2.56, 32.16], [-5.89, 5.98, 31.33], [-5.38, 3.45, 30.72], [-5.03, 5.09, 29.94], [-6.68, 4.75, 29.14], [-4.27, 4.31, 28.37], [-4.51, 2.56, 27.66], [-5.95, 6.03, 26.75], [-0.61, 2.62, 44.41], [-0.01, 4.02, 43.44], [-1.76, 3.78, 42.69], [0.77, 3.23, 41.98], [0.45, 1.55, 41.19], [-0.92, 4.96, 40.37], [-0.42, 2.44, 39.76], [-0.05, 4.07, 38.93], [-1.65, 3.67, 38.08], [0.84, 3.16, 37.53], [0.45, 1.55, 36.68], [-0.93, 4.98, 35.83], [-0.43, 2.45, 35.27], [-0.05, 4.07, 34.42], [-1.65, 3.67, 33.57], [0.84, 3.16, 33.01], [0.45, 1.55, 32.16], [-0.92, 4.97, 31.3], [-0.41, 2.44, 30.67], [-0.05, 4.07, 29.89], [-1.7, 3.74, 29.06], [0.73, 3.27, 28.3], [0.5, 1.46, 27.66], [-1.32, 5.36, 26.55]], "relaxed_positions_A": [[-3.97, 4.06, 6.84], [-2.0, 6.01, 6.79], [-1.97, 6.11, 8.68], [-5.97, 3.97, 8.69], [-3.98, 6.02, 8.7], [-3.97, 4.05, 10.74], [-1.99, 6.01, 10.73], [-1.99, 6.13, 12.7], [-5.96, 3.95, 12.7], [-3.98, 6.01, 12.7], [-3.98, 4.05, 14.69], [-1.99, 6.01, 14.69], [-1.99, 6.13, 16.68], [-5.96, 3.95, 16.68], [-3.98, 6.01, 16.68], [-3.98, 4.05, 18.66], [-1.99, 6.01, 18.66], [-2.05, 6.15, 20.63], [-5.95, 3.95, 20.6], [-3.95, 6.02, 20.64], [-4.0, 4.07, 22.57], [-2.01, 6.08, 22.57], [-1.91, 6.14, 24.47], [-5.97, 3.91, 24.63], [-3.9, 5.96, 24.58], [0.01, 0.02, 6.84], [-5.97, 6.01, 6.79], [2.0, 2.07, 8.68], [1.99, 3.97, 8.69], [-0.01, 1.98, 8.7], [0.0, 0.01, 10.74], [-5.97, 6.01, 10.73], [1.99, 2.09, 12.7], [1.99, 3.95, 12.7], [0.0, 1.97, 12.7], [0.0, 0.01, 14.69], [-5.96, 6.01, 14.69], [1.99, 2.09, 16.68], [1.99, 3.95, 16.68], [0.0, 1.97, 16.68], [0.0, 0.01, 18.66], [-5.96, 6.01, 18.66], [1.93, 2.09, 20.65], [2.01, 3.93, 20.67], [0.04, 1.96, 20.64], [-0.02, 0.03, 22.72], [-6.01, 5.94, 22.68], [2.27, 2.03, 24.65], [1.91, 3.76, 24.62], [-0.62, 2.12, 25.66], [0.01, 4.06, 6.84], [-2.0, 1.97, 6.79], [-1.97, 2.07, 8.68], [-1.99, 3.97, 8.69], [-0.01, 6.02, 8.7], [0.0, 4.05, 10.74], [-1.99, 1.97, 10.73], [-1.99, 2.09, 12.7], [-1.99, 3.95, 12.7], [0.0, 6.01, 12.7], [0.0, 4.05, 14.69], [-1.99, 1.97, 14.69], [-1.99, 2.09, 16.68], [-1.99, 3.95, 16.68], [0.0, 6.01, 16.68], [0.0, 4.05, 18.66], [-1.99, 1.97, 18.66], [-2.01, 2.1, 20.67], [-1.96, 3.94, 20.66], [0.06, 6.0, 20.68], [0.06, 4.03, 22.68], [-1.85, 1.95, 22.71], [-2.18, 2.31, 24.64], [-2.04, 4.03, 24.32], [-0.03, 6.02, 24.38], [-3.8, 5.59, 44.25], [-3.19, 6.99, 43.28], [-4.94, 6.76, 42.53], [-2.42, 6.2, 41.81], [-2.74, 4.53, 41.03], [-4.11, 7.94, 40.21], [-3.61, 5.42, 39.6], [-3.24, 7.05, 38.77], [-4.83, 6.64, 37.92], [-2.35, 6.14, 37.36], [-2.74, 4.52, 36.51], [-4.12, 7.95, 35.67], [-3.62, 5.43, 35.1], [-3.24, 7.05, 34.26], [-4.83, 6.64, 33.41], [-2.35, 6.14, 32.85], [-2.74, 4.52, 32.0], [-4.11, 7.94, 31.2], [-3.62, 5.41, 30.58], [-3.25, 7.09, 29.76], [-4.92, 6.69, 29.04], [-2.41, 6.22, 28.36], [-2.71, 4.54, 27.55], [-4.13, 7.82, 26.73], [1.17, 4.58, 44.25], [-2.2, 1.95, 43.28], [0.03, 5.75, 42.53], [-1.42, 1.16, 41.81], [2.23, 3.52, 41.03], [-3.11, 2.89, 40.21], [1.36, 4.41, 39.6], [-2.24, 2.0, 38.77], [0.14, 5.63, 37.92], [-1.36, 1.09, 37.36], [2.23, 3.51, 36.51], [-3.13, 2.91, 35.67], [1.35, 4.42, 35.1], [-2.24, 2.0, 34.26], [0.14, 5.63, 33.41], [-1.36, 1.09, 32.85], [2.23, 3.51, 32.0], [-3.09, 2.88, 31.15], [1.38, 4.39, 30.53], [-2.22, 1.99, 29.71], [0.09, 5.69, 28.92], [-1.48, 1.17, 28.2], [2.31, 3.4, 27.57], [-3.22, 3.07, 26.59], [-5.79, 3.57, 44.25], [-5.18, 4.97, 43.28], [-6.93, 4.74, 42.53], [-4.4, 4.19, 41.81], [-4.73, 2.51, 41.03], [-6.1, 5.92, 40.21], [-5.6, 3.4, 39.6], [-5.22, 5.03, 38.77], [-6.82, 4.62, 37.92], [-4.34, 4.12, 37.36], [-4.73, 2.51, 36.51], [-6.11, 5.94, 35.67], [-5.61, 3.41, 35.1], [-5.22, 5.03, 34.26], [-6.82, 4.62, 33.41], [-4.34, 4.12, 32.85], [-4.73, 2.51, 32.0], [-6.1, 5.92, 31.21], [-5.59, 3.39, 30.59], [-5.28, 5.04, 29.78], [-6.89, 4.69, 28.97], [-4.43, 4.26, 28.25], [-4.69, 2.55, 27.57], [-6.09, 5.9, 26.63], [-0.82, 2.57, 44.25], [-0.21, 3.96, 43.28], [-1.96, 3.73, 42.53], [0.57, 3.18, 41.81], [0.24, 1.5, 41.03], [-1.13, 4.91, 40.21], [-0.63, 2.39, 39.6], [-0.25, 4.02, 38.77], [-1.85, 3.61, 37.92], [0.63, 3.11, 37.36], [0.24, 1.5, 36.51], [-1.14, 4.93, 35.67], [-0.64, 2.4, 35.1], [-0.25, 4.02, 34.26], [-1.85, 3.61, 33.41], [0.63, 3.11, 32.85], [0.24, 1.5, 32.0], [-1.11, 4.89, 31.16], [-0.61, 2.38, 30.53], [-0.23, 4.0, 29.71], [-1.87, 3.67, 28.9], [0.54, 3.21, 28.13], [0.13, 1.48, 27.18], [-1.46, 5.34, 26.45]], "largest_force_eV_per_A": 0.055}, "notes_on_the_results": {"warnings": ["The joined cell has rearranged, moving an atom of O in BaTiO₃ by 1.2 Å, and another search could end elsewhere.", "The crystals have begun to react or mix, and the values include that. These atoms have lost at least half of their shortest bonds to their own crystal, and are bonded to the other: 1 O of BaTiO₃ (from Ti to Ge)."]}, "run_times": ["structure search with the learned potential PET-MAD and D3 (171 atoms): 743 s on 16 vCPUs (AMD EPYC).", "r²SCAN+rVV10 potentials and edges of a bulk crystal in our DFT code, 2 runs (5 to 6 atoms): 4 to 7 s each on 16 vCPUs (AMD EPYC, Intel Xeon).", "HSE06 band edges of a bulk crystal in our DFT code, 2 runs (5 to 6 atoms): 5 to 14 s each on 16 vCPUs (AMD EPYC, Intel Xeon).", "r²SCAN+rVV10 relaxation of a slab in our DFT code, 6 runs (75 to 171 atoms): 55 to 1,418 s each on 16 vCPUs (AMD EPYC).", "r²SCAN+rVV10 single point of a slab in our DFT code, 5 runs (75 to 171 atoms): 43 to 421 s each on 16 vCPUs (AMD EPYC, Intel Xeon)."]}